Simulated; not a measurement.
{"formula": "Rb3K2AtO6", "space_group": "C2/m", "property": "Bader charges", "method": {"name": "r²SCAN, with Bader's analysis of the density", "program": "our DFT code", "known_error": "In our tests on over 100 crystals, our DFT code's and VASP's mean charges of an element differed by 0.01 e in the median, and by about 0.3 e at most, in perchlorates, where our DFT code's match a calculation with all the electrons."}, "notes": ["A Bader charge is not an oxidation state: in a salt it's usually smaller, and in an alloy it also counts how the atoms share the space.", "Our own script averages the atoms' charges, and gives any maximum of the density on a bond between two like atoms of a non-metal or metalloid to those atoms.", "The values leave out spin–orbit coupling.", "The remaining notes are on the crystal's structure and ground state.", "Nearly all the compounds of At from which the hull is built are copies of like elements' compounds, so a missing competing phase is likelier than usual.", "Spin–orbit coupling, left out unless a result names it, is strong in At. In our r²SCAN tests it raised four astatides' formation energies by 0.2 eV per At atom, lowered KAtF₄'s by as much, and narrowed the astatides' gaps by up to 0.9 eV.", "The gap in r²SCAN is typically 20 to 30% too narrow, by our tests."], "structure": {"cell": {"a": 6.594, "b": 11.249, "c": 6.581, "beta": 109.46}, "sites": [["Rb", "2a", 0, 0, 0], ["Rb", "4g", 0, 0.3239, 0], ["K", "4h", 0, 0.1652, 0.5], ["At", "2d", 0, 0.5, 0.5], ["O", "4i", 0.315, 0, 0.6914], ["O", "8j", 0.1892, 0.3725, 0.687]], "relaxed_in": "r²SCAN", "starting_structure": "a guess, made by putting other elements into another crystal's structure, with its cell estimated from like compounds, by learned potentials and a fit to DFT's volumes"}, "values": {"mean_charges_e": {"Rb": 0.84, "K": 0.83, "At": 3.21, "O": -1.23}, "mean_basin_volumes_Å3": {"Rb": 26.1, "K": 19.5, "At": 11.8, "O": 16.9}}, "ground_state": {"method": "r²SCAN", "program": "our DFT code", "energy_above_hull_meV_per_atom": 0, "magnetic_order": "none"}, "run_times": {"this_property": ["Our DFT code, r²SCAN single point with Bader charges (12 atoms, 192 k-points): 44 s on 4 vCPUs (Intel Xeon)."]}}